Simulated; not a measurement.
{"material": "Pmn2₁ Ag₃PS₄(100) on Cmcm SnSe(010)", "family": "junctions of semiconductors and insulators", "design": {"substrate": "SnSe Cmcm", "film": "Ag3PS4", "fit": 1}, "method": "One abrupt interface between two stoichiometric slabs in vacuum, at 0 K, with the film strained to the substrate. Indices are on the axes of each space group's standard setting. Each crystal was relaxed beforehand in r²SCAN+rVV10 in VASP. The learned potential PET-MAD ranked its faces and endings, and with D3 chose the arrangement, and but for magnetic metals and some other magnets set the film's thinning and inner displacements and each slab's far face, which DFT holds as they are. r²SCAN+rVV10 in our DFT code (PAW, 480 eV, dipole correction) relaxed up to 6 Å on each side of the interface, and the same atoms of each slab alone, for up to three pairs of endings. The values are those of the pair with the highest work of separation less the cost of its two cuts, which is the potential's less what the bare slabs gain in DFT. Band edges are those of the unstrained bulk crystals in HSE06, plus any spin–orbit shift from r²SCAN in VASP, lined up by the atoms' potentials in each slab's middle, and followed to the interface along any field there.", "check_against_measurements": {"summary": "The valence offsets were compared with published measurements on 103 pairs, whatever face was measured, and the conduction offsets on 40, many of them derived from measured gaps. They were 0.91 and 0.93 eV off (root mean square). Half of the valence offsets were within 0.38 eV, but 19 missed by over 1 eV, and the worst by 3.9 eV. Sorted afterwards, those with a face that is said to be made neutral by a partly filled plane, or with a warning of a field, did no better than predicting no change, and those with a gap of over 6 eV were about 1.2 eV off. The work and the dipole are unchecked. About a fifth of the library was added after this comparison: most of its magnets, ordered alloys and semimetals, every crystal of over 24 atoms, and those with Pr, Nd or a noble gas.", "properties": {"valence offset": {"bar": "missed, with a mean error in a change of 0.92 eV, against a bar of 0.35 and 1.76 for predicting no change", "least_change_taken_as_resolved": "0.95 eV"}, "conduction offset": {"bar": "missed, with a mean error in a change of 0.70 eV, against a bar of 0.35 and 1.42 for predicting no change", "least_change_taken_as_resolved": "0.95 eV"}}}, "known_limit": "Our DFT code often warns that a k-mesh, which is shifted off Γ, lacks the crystal's symmetry. For 107 bulk crystals with that warning, the HSE06 gaps were within 0.1 eV of VASP's. Its effect on the slabs is untested.", "warnings": ["Nothing tests how far the two crystals would react in time, or whether this interface could be grown. Other faces, endings or oxygen contents can give very different values."], "substrate": {"formula": "SnSe", "space_group": "Cmcm", "lattice_lengths_A": [4.255, 11.738, 4.228], "face": "(010)", "cells_in_the_ending": 1, "outer_planes_before_relaxing": "SnSe, SnSe at 2.8 Å", "on_the_relaxed_bare_face": "each element's outermost atom lies at a depth of 0.0 Å for Sn and 0.2 Å for Se", "hse06_gap_eV": 0.49, "r2scan_rvv10_gap_without_spin_orbit_coupling_eV": 0.32, "spin_orbit_coupling_included": true, "bare_ionisation_energy_eV": 4.45, "bare_electron_affinity_eV": 3.96}, "film": {"formula": "Ag3PS4", "space_group": "Pmn2_1", "lattice_lengths_A": [7.557, 6.855, 6.489], "face": "(100)", "cells_in_the_ending": 1, "outer_planes_before_relaxing": "AgS, AgPS₂ at 1.7 Å", "on_the_relaxed_bare_face": "each element's outermost atom lies at a depth of 0.0 Å for S, 0.5 Å for Ag and 1.6 Å for P", "note": "The lattice lengths are the unstrained crystal's, and the bare levels the strained film's.", "hse06_gap_eV": 2.3, "r2scan_rvv10_gap_without_spin_orbit_coupling_eV": 1.55, "spin_orbit_coupling_included": true, "bare_ionisation_energy_eV": 6.03, "bare_electron_affinity_eV": 3.73}, "fit": "2 cells of Ag₃PS₄(100) on 5 of SnSe(010), with [011] along [10-2], in 90.0 Å² and 176 atoms; the film is strained by +3.1% and −1.9% in the plane and −0.3% along its normal", "values": {"valence_offset_eV": -0.93, "conduction_offset_eV": 0.87, "work_of_separation_J_per_m2": 0.43, "shortest_distance_across_A": 2.67, "interface_dipole_eV": 0.65, "alignment": "straddling (type I), with the lower conduction edge in SnSe and the higher valence edge in SnSe"}, "standard_errors": {}, "definitions": {"valence_offset_eV": "The film's valence edge less the substrate's.", "conduction_offset_eV": "The film's conduction edge less the substrate's.", "work_of_separation_J_per_m2": "The energy to part the interface into two relaxed slabs, with the film still strained.", "shortest_distance_across_A": "The shortest distance between an atom of the substrate and one of the film.", "interface_dipole_eV": "How far joining raises the film's levels against the substrate's, from where a common vacuum level puts them."}, "search": ["the learned potential PET-MAD, with D3's dispersion, relaxed 32 placings, and has a work of separation of 0.45 J/m² for this one", "SnSe ends, before relaxing and in one cell of its face, in SnSe, SnSe at 2.8 Å", "Ag₃PS₄ ends, before relaxing and in one cell of its face, in AgS, AgPS₂ at 1.7 Å"], "other_endings": [], "bonding": "shortest distance across 2.67 Å (Ag–Se, the film's atom first); contacts within 1.17 times their covalent radii and 0.7 Å of both atoms' shortest: Ag–Se 2.2 per nm² at 2.67–2.90 Å, Ag–Sn 2.2 per nm² at 2.73–2.94 Å", "structure": {"cell_A": [[-8.457, 4.255, 0.0], [-4.228, -8.51, 0.0], [0.0, 0.0, 60.48]], "symbols": "Sn Se Se Sn Sn Se Se Sn Sn Se Se Sn Sn Se Se Sn Sn Se Se Sn Sn Se Se Sn Sn Se Se Sn Sn Se Se Sn Sn Se Se Sn Sn Se Se Sn Sn Se Se Sn Sn Se Se Sn Sn Se Se Sn Sn Se Se Sn Sn Se Se Sn Sn Se Se Sn Sn Se Se Sn Sn Se Se Sn Sn Se Se Sn Sn Se Se Sn Ag S Ag P S S S Ag Ag S Ag P S S S Ag Ag S Ag P S S S Ag Ag S Ag P S S S Ag Ag S Ag P S S S Ag Ag S Ag P S S S Ag Ag S Ag P S S S Ag Ag S Ag P S S S Ag Ag S Ag P S S S Ag Ag S Ag P S S S Ag Ag S Ag P S S S Ag Ag S Ag P S S S Ag", "substrate_atoms": 80, "positions_from_the_learned_potential_A": [[-7.54, -4.42, 7.68], [-5.26, -2.2, 7.93], [-7.38, -4.33, 10.38], [-5.44, -2.32, 10.63], [-7.4, -2.13, 13.62], [-5.29, -4.26, 13.87], [-7.4, -2.13, 16.33], [-5.29, -4.26, 16.57], [-7.4, -4.26, 19.49], [-5.29, -2.13, 19.73], [-7.4, -4.26, 22.19], [-5.29, -2.13, 22.44], [-7.39, -1.64, 25.38], [-5.26, 0.16, 25.63], [-7.36, -1.98, 28.13], [-5.43, -4.02, 28.13], [-7.54, -0.17, 7.68], [-5.26, 2.06, 7.93], [-7.38, -0.08, 10.38], [-5.44, 1.94, 10.63], [-7.4, 2.13, 13.62], [-5.29, 0.0, 13.87], [-7.4, 2.13, 16.33], [-5.29, 0.0, 16.57], [-7.4, 0.0, 19.49], [-5.29, 2.13, 19.73], [-7.4, 0.0, 22.19], [-5.29, 2.13, 22.44], [-7.42, 2.6, 25.34], [-9.47, -4.11, 25.72], [-7.4, 2.25, 28.01], [-5.37, 0.38, 28.48], [-3.31, -4.42, 7.68], [-9.49, 2.06, 7.93], [-3.16, -4.33, 10.38], [-1.21, -2.32, 10.63], [-3.17, -2.13, 13.62], [-9.51, 0.0, 13.87], [-3.17, -2.13, 16.33], [-9.51, 0.0, 16.57], [-3.17, -4.26, 19.49], [-1.06, -2.13, 19.73], [-3.17, -4.26, 22.19], [-1.06, -2.13, 22.44], [-3.16, -1.67, 25.56], [-1.04, 0.19, 25.8], [-3.05, -1.92, 28.38], [-9.53, 0.37, 28.47], [-3.31, -0.17, 7.68], [-5.26, -6.45, 7.93], [-3.16, -0.08, 10.38], [-5.44, -6.57, 10.63], [-7.4, -6.38, 13.62], [-1.06, 0.0, 13.87], [-7.4, -6.38, 16.33], [-1.06, 0.0, 16.57], [-3.17, 0.0, 19.49], [-5.29, -6.38, 19.73], [-3.17, 0.0, 22.19], [-5.29, -6.38, 22.44], [-7.39, -6.03, 25.42], [-5.24, -4.1, 25.46], [-7.36, -6.18, 28.15], [-1.04, 0.49, 28.58], [-11.76, -4.42, 7.68], [-9.49, -2.2, 7.93], [-11.61, -4.33, 10.38], [-9.67, -2.32, 10.63], [-3.17, -6.38, 13.62], [-9.51, -4.26, 13.87], [-3.17, -6.38, 16.33], [-9.51, -4.26, 16.57], [-11.63, -4.26, 19.49], [-9.51, -2.13, 19.73], [-11.63, -4.26, 22.19], [-9.51, -2.13, 22.44], [-3.1, -5.96, 25.3], [-9.49, 0.19, 25.7], [-3.1, -6.17, 27.99], [-9.5, -3.7, 28.37], [-9.66, 0.01, 52.19], [-2.2, -2.22, 52.8], [-5.31, -0.65, 50.52], [-1.55, -1.26, 51.14], [-9.28, -1.85, 50.85], [-8.05, 3.54, 51.41], [-1.84, -2.33, 49.37], [-8.68, -0.04, 49.2], [-4.33, -2.96, 49.22], [-6.4, 0.9, 48.91], [-1.61, -0.9, 47.24], [-3.31, -6.24, 47.23], [-11.96, -4.03, 47.23], [-9.84, -1.3, 47.23], [-6.38, 0.87, 45.55], [-4.17, -2.93, 45.46], [-8.61, -0.17, 45.22], [-1.75, -2.4, 45.15], [-5.37, -0.24, 43.47], [-1.44, -1.25, 43.47], [-9.18, -1.86, 43.46], [-7.96, 3.64, 43.47], [-1.76, -2.4, 41.78], [-8.61, -0.17, 41.71], [-4.17, -2.94, 41.47], [-6.37, 0.87, 41.38], [-1.61, -0.9, 39.7], [-3.31, -6.24, 39.7], [-11.96, -4.03, 39.7], [-9.84, -1.3, 39.7], [-6.38, 0.87, 38.02], [-4.17, -2.93, 37.92], [-8.61, -0.17, 37.68], [-1.75, -2.4, 37.62], [-5.13, -0.45, 36.19], [-1.42, -1.27, 35.92], [-9.06, -1.81, 35.84], [-7.91, 3.5, 35.88], [-1.8, -2.41, 34.21], [-8.67, -0.1, 33.9], [-4.21, -3.1, 33.8], [-6.22, 0.72, 34.11], [-1.76, -0.45, 32.61], [-3.42, -6.23, 32.26], [-12.0, -4.06, 32.15], [-10.02, -1.25, 31.76], [-6.88, 0.85, 30.94], [-4.11, -3.13, 30.53], [-7.55, -6.38, 52.19], [-8.54, -4.35, 52.8], [-11.65, -2.78, 50.52], [-7.89, -3.39, 51.14], [-2.94, 0.28, 50.85], [-5.94, -2.85, 51.41], [-8.18, -4.46, 49.37], [-6.56, -6.43, 49.2], [-10.67, -5.09, 49.22], [-4.29, -5.49, 48.91], [-7.95, -3.03, 47.24], [-5.42, 0.15, 47.23], [-5.61, -1.9, 47.23], [-3.5, 0.83, 47.23], [-4.26, -5.51, 45.55], [-10.51, -5.06, 45.46], [-6.5, -6.55, 45.22], [-8.1, -4.52, 45.15], [-11.71, -2.37, 43.47], [-7.79, -3.38, 43.47], [-2.83, 0.26, 43.46], [-5.85, -2.74, 43.47], [-8.1, -4.53, 41.78], [-6.5, -6.55, 41.71], [-10.52, -5.07, 41.47], [-4.26, -5.51, 41.38], [-7.95, -3.03, 39.7], [-5.42, 0.15, 39.7], [-5.61, -1.9, 39.7], [-3.5, 0.83, 39.7], [-4.26, -5.51, 38.02], [-10.51, -5.06, 37.92], [-6.5, -6.55, 37.68], [-8.1, -4.52, 37.62], [-11.46, -2.59, 36.22], [-7.75, -3.4, 35.92], [-2.73, 0.32, 35.84], [-5.78, -2.88, 35.87], [-8.13, -4.54, 34.21], [-6.5, -6.46, 33.94], [-10.53, -5.22, 33.84], [-4.05, -5.66, 34.14], [-8.12, -2.59, 32.6], [-5.52, 0.14, 32.27], [-5.67, -1.94, 32.12], [-3.67, 0.88, 31.78], [-4.84, -5.54, 30.99], [-10.61, -5.19, 30.42]], "relaxed_positions_A": [[-7.54, -4.42, 7.68], [-5.26, -2.2, 7.93], [-7.38, -4.33, 10.38], [-5.44, -2.32, 10.63], [-7.4, -2.13, 13.62], [-5.29, -4.26, 13.87], [-7.4, -2.13, 16.33], [-5.29, -4.26, 16.57], [-7.4, -4.26, 19.49], [-5.29, -2.13, 19.73], [-7.4, -4.26, 22.19], [-5.29, -2.13, 22.44], [-7.41, -1.7, 25.37], [-5.27, 0.14, 25.6], [-7.37, -1.98, 28.14], [-5.43, -4.07, 28.13], [-7.54, -0.17, 7.68], [-5.26, 2.06, 7.93], [-7.38, -0.08, 10.38], [-5.44, 1.94, 10.63], [-7.4, 2.13, 13.62], [-5.29, 0.0, 13.87], [-7.4, 2.13, 16.33], [-5.29, 0.0, 16.57], [-7.4, 0.0, 19.49], [-5.29, 2.13, 19.73], [-7.4, 0.0, 22.19], [-5.29, 2.13, 22.44], [-7.43, 2.55, 25.32], [-9.46, -4.14, 25.76], [-7.42, 2.22, 27.99], [-5.37, 0.36, 28.43], [-3.31, -4.42, 7.68], [-9.49, 2.06, 7.93], [-3.16, -4.33, 10.38], [-1.21, -2.32, 10.63], [-3.17, -2.13, 13.62], [-9.51, 0.0, 13.87], [-3.17, -2.13, 16.33], [-9.51, 0.0, 16.57], [-3.17, -4.26, 19.49], [-1.06, -2.13, 19.73], [-3.17, -4.26, 22.19], [-1.06, -2.13, 22.44], [-3.17, -1.71, 25.54], [-1.05, 0.16, 25.79], [-3.04, -1.91, 28.36], [-9.52, 0.35, 28.43], [-3.31, -0.17, 7.68], [-5.26, -6.45, 7.93], [-3.16, -0.08, 10.38], [-5.44, -6.57, 10.63], [-7.4, -6.38, 13.62], [-1.06, 0.0, 13.87], [-7.4, -6.38, 16.33], [-1.06, 0.0, 16.57], [-3.17, 0.0, 19.49], [-5.29, -6.38, 19.73], [-3.17, 0.0, 22.19], [-5.29, -6.38, 22.44], [-7.4, -6.07, 25.4], [-5.25, -4.12, 25.45], [-7.35, -6.21, 28.14], [-1.06, 0.41, 28.56], [-11.76, -4.42, 7.68], [-9.49, -2.2, 7.93], [-11.61, -4.33, 10.38], [-9.67, -2.32, 10.63], [-3.17, -6.38, 13.62], [-9.51, -4.26, 13.87], [-3.17, -6.38, 16.33], [-9.51, -4.26, 16.57], [-11.63, -4.26, 19.49], [-9.51, -2.13, 19.73], [-11.63, -4.26, 22.19], [-9.51, -2.13, 22.44], [-3.12, -6.0, 25.3], [-9.49, 0.16, 25.67], [-3.11, -6.19, 28.01], [-9.5, -3.68, 28.4], [-9.65, -0.01, 52.19], [-2.19, -2.24, 52.8], [-5.29, -0.67, 50.52], [-1.53, -1.28, 51.14], [-9.27, -1.87, 50.85], [-8.04, 3.52, 51.41], [-1.82, -2.35, 49.37], [-8.66, -0.06, 49.19], [-4.32, -2.98, 49.21], [-6.39, 0.88, 48.9], [-1.59, -0.92, 47.24], [-3.3, -6.26, 47.23], [-11.94, -4.05, 47.23], [-9.83, -1.32, 47.23], [-6.36, 0.85, 45.55], [-4.16, -2.95, 45.46], [-8.6, -0.19, 45.22], [-1.74, -2.42, 45.15], [-5.35, -0.26, 43.47], [-1.43, -1.27, 43.47], [-9.16, -1.88, 43.46], [-7.95, 3.62, 43.46], [-1.74, -2.42, 41.78], [-8.6, -0.19, 41.71], [-4.16, -2.96, 41.46], [-6.36, 0.85, 41.38], [-1.59, -0.92, 39.7], [-3.3, -6.26, 39.7], [-11.94, -4.05, 39.7], [-9.83, -1.32, 39.7], [-6.36, 0.85, 38.02], [-4.16, -2.95, 37.92], [-8.6, -0.19, 37.68], [-1.74, -2.42, 37.62], [-5.13, -0.44, 36.14], [-1.41, -1.28, 35.92], [-9.06, -1.82, 35.85], [-7.9, 3.5, 35.89], [-1.8, -2.42, 34.22], [-8.66, -0.1, 33.89], [-4.22, -3.09, 33.79], [-6.23, 0.73, 34.13], [-1.76, -0.45, 32.59], [-3.45, -6.22, 32.26], [-12.01, -4.06, 32.14], [-10.03, -1.24, 31.78], [-6.91, 0.9, 30.96], [-4.04, -3.1, 30.54], [-7.53, -6.4, 52.19], [-8.53, -4.37, 52.8], [-11.63, -2.8, 50.52], [-7.87, -3.41, 51.14], [-2.92, 0.26, 50.85], [-5.92, -2.87, 51.41], [-8.17, -4.48, 49.37], [-6.55, -6.45, 49.19], [-10.66, -5.11, 49.21], [-4.27, -5.51, 48.9], [-7.94, -3.05, 47.24], [-5.41, 0.13, 47.23], [-5.6, -1.92, 47.23], [-3.49, 0.81, 47.23], [-4.25, -5.53, 45.55], [-10.5, -5.08, 45.46], [-6.48, -6.57, 45.22], [-8.08, -4.54, 45.15], [-11.69, -2.39, 43.47], [-7.77, -3.4, 43.47], [-2.82, 0.24, 43.46], [-5.83, -2.76, 43.46], [-8.08, -4.55, 41.78], [-6.48, -6.57, 41.71], [-10.5, -5.09, 41.46], [-4.24, -5.53, 41.38], [-7.94, -3.05, 39.7], [-5.41, 0.13, 39.7], [-5.6, -1.92, 39.7], [-3.49, 0.81, 39.7], [-4.25, -5.53, 38.02], [-10.5, -5.08, 37.92], [-6.48, -6.57, 37.68], [-8.08, -4.54, 37.62], [-11.45, -2.59, 36.17], [-7.75, -3.41, 35.92], [-2.72, 0.31, 35.84], [-5.78, -2.88, 35.89], [-8.13, -4.54, 34.21], [-6.49, -6.46, 33.94], [-10.54, -5.21, 33.82], [-4.06, -5.65, 34.15], [-8.1, -2.59, 32.57], [-5.54, 0.15, 32.27], [-5.67, -1.93, 32.1], [-3.68, 0.89, 31.8], [-4.85, -5.49, 31.01], [-10.55, -5.18, 30.43]], "largest_force_eV_per_A": 0.057}, "run_times": ["structure search with the learned potential PET-MAD and D3 (176 atoms): 382 s on 16 vCPUs (AMD EPYC).", "r²SCAN+rVV10 potentials and edges of a bulk crystal in our DFT code, 2 runs (4 to 16 atoms): 6 to 18 s each on 16 vCPUs (AMD EPYC, Intel Xeon).", "HSE06 band edges of a bulk crystal in our DFT code, 2 runs (4 to 16 atoms): 8 to 9 s each on 16 vCPUs (AMD EPYC).", "r²SCAN+rVV10 relaxation of a slab in our DFT code, 3 runs (80 to 176 atoms): 89 to 454 s each on 16 vCPUs (Intel Xeon).", "r²SCAN+rVV10 single point of a slab in our DFT code, 3 runs (80 to 176 atoms): 41 to 549 s each on 16 vCPUs (Intel Xeon)."]}